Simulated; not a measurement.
{"material": "P-3m1 Tm₂O₂S(0001) on R-3 CaSnO₃(0001)", "family": "junctions of semiconductors and insulators", "design": {"substrate": "CaSnO3 R-3", "film": "Tm2O2S", "fit": 1}, "method": "One abrupt interface between two stoichiometric slabs in vacuum, at 0 K, with the film strained to the substrate. Indices are on the axes of each space group's standard setting. Each crystal was relaxed beforehand in r²SCAN+rVV10 in VASP. The learned potential PET-MAD ranked its faces and endings, and with D3 chose the arrangement, and but for magnetic metals and some other magnets set the film's thinning and inner displacements and each slab's far face, which DFT holds as they are. r²SCAN+rVV10 in our DFT code (PAW, 480 eV, dipole correction) relaxed up to 6 Å on each side of the interface, and the same atoms of each slab alone, for up to three pairs of endings. The values are those of the pair with the highest work of separation less the cost of its two cuts, which is the potential's less what the bare slabs gain in DFT. Band edges are those of the unstrained bulk crystals in HSE06, plus any spin–orbit shift from r²SCAN in VASP, lined up by the atoms' potentials in each slab's middle, and followed to the interface along any field there.", "check_against_measurements": {"summary": "The valence offsets were compared with published measurements on 103 pairs, whatever face was measured, and the conduction offsets on 40, many of them derived from measured gaps. They were 0.91 and 0.93 eV off (root mean square). Half of the valence offsets were within 0.38 eV, but 19 missed by over 1 eV, and the worst by 3.9 eV. Sorted afterwards, those with a face that is said to be made neutral by a partly filled plane, or with a warning of a field, did no better than predicting no change, and those with a gap of over 6 eV were about 1.2 eV off. The work and the dipole are unchecked. About a fifth of the library was added after this comparison: most of its magnets, ordered alloys and semimetals, every crystal of over 24 atoms, and those with Pr, Nd or a noble gas.", "properties": {"valence offset": {"bar": "missed, with a mean error in a change of 0.92 eV, against a bar of 0.35 and 1.76 for predicting no change", "least_change_taken_as_resolved": "0.95 eV"}, "conduction offset": {"bar": "missed, with a mean error in a change of 0.70 eV, against a bar of 0.35 and 1.42 for predicting no change", "least_change_taken_as_resolved": "0.95 eV"}}}, "known_limit": "Where our DFT code holds a lanthanide's 4f shell in the core, it uses pslibrary's PAW files with an added f projector. That projector was set by agreement with VASP, so a repeat in VASP isn't wholly independent. Our DFT code often warns that a k-mesh, which is shifted off Γ, lacks the crystal's symmetry. For 107 bulk crystals with that warning, the HSE06 gaps were within 0.1 eV of VASP's. Its effect on the slabs is untested.", "warnings": ["The 4f electrons of Tm are held in the core, as for a trivalent atom, by pslibrary's PAW files with an added f projector that was set by agreement with VASP.", "Nothing tests how far the two crystals would react in time, or whether this interface could be grown. Other faces, endings or oxygen contents can give very different values."], "caution": "Some of these results are doubtful; see the notes after them.", "substrate": {"formula": "CaSnO3", "space_group": "R-3", "lattice_lengths_A": [5.504, 5.504, 15.254], "face": "(0001)", "cells_in_the_ending": 1, "outer_planes_before_relaxing": "Ca, O₃ at 0.9 Å, Sn at 1.9 Å, Sn at 2.3 Å", "on_the_relaxed_bare_face": "each element's outermost atom lies at a depth of 0.0 Å for Ca, 0.6 Å for O and 1.6 Å for Sn", "hse06_gap_eV": 4.8, "r2scan_rvv10_gap_without_spin_orbit_coupling_eV": 3.74, "spin_orbit_coupling_included": true, "bare_ionisation_energy_eV": 5.34, "bare_electron_affinity_eV": 0.54}, "film": {"formula": "Tm2O2S", "space_group": "P-3m1", "lattice_lengths_A": [3.705, 3.705, 6.474], "face": "(0001)", "cells_in_the_ending": 1, "outer_planes_before_relaxing": "O, Tm at 0.6 Å, S at 2.4 Å", "on_the_relaxed_bare_face": "each element's outermost atom lies at a depth of 0.0 Å for O, 0.6 Å for Tm and 2.5 Å for S", "note": "The lattice lengths are the unstrained crystal's, and the bare levels the strained film's.", "hse06_gap_eV": 4.13, "r2scan_rvv10_gap_without_spin_orbit_coupling_eV": 3.45, "spin_orbit_coupling_included": true, "bare_ionisation_energy_eV": 6.03, "bare_electron_affinity_eV": 1.9}, "fit": "7 cells of Tm₂O₂S(0001) on 3 of CaSnO₃(0001), with [41-50] along [10-10], in 78.7 Å² and 225 atoms; the film is strained by −2.8% and −2.8% in the plane and +2.3% along its normal", "values": {"valence_offset_eV": 2.28, "conduction_offset_eV": 1.61, "work_of_separation_J_per_m2": 0.77, "shortest_distance_across_A": 2.3, "interface_dipole_eV": 2.97, "alignment": "staggered (type II), with the lower conduction edge in CaSnO₃ and the higher valence edge in Tm₂O₂S"}, "standard_errors": {}, "definitions": {"valence_offset_eV": "The film's valence edge less the substrate's.", "conduction_offset_eV": "The film's conduction edge less the substrate's.", "work_of_separation_J_per_m2": "The energy to part the interface into two relaxed slabs, with the film still strained.", "shortest_distance_across_A": "The shortest distance between an atom of the substrate and one of the film.", "interface_dipole_eV": "How far joining raises the film's levels against the substrate's, from where a common vacuum level puts them."}, "search": ["the learned potential PET-MAD, with D3's dispersion, relaxed 32 placings, and has a work of separation of 0.91 J/m² for this one", "CaSnO₃ ends, before relaxing and in one cell of its face, in Ca, O₃ at 0.9 Å, Sn at 1.9 Å, Sn at 2.3 Å", "Tm₂O₂S ends, before relaxing and in one cell of its face, in O, Tm at 0.6 Å, S at 2.4 Å", "the potential has no spin, and was given Y in place of Tm"], "other_endings": [], "bonding": "shortest distance across 2.30 Å (O–Ca, the film's atom first); contacts within 1.17 times their covalent radii and 0.7 Å of both atoms' shortest: O–Ca 3.8 per nm² at 2.30 Å, Tm–O 3.8 per nm² at 2.35 Å", "structure": {"cell_A": [[0.0, 9.532, 0.0], [-8.255, -4.766, 0.0], [0.0, 0.0, 53.76]], "symbols": "Ca O O O Sn Sn O O O Ca Ca O O O Sn Sn O O O Ca Ca O O O Sn Sn O O O Ca Ca O O O Sn Sn O O O Ca Ca O O O Sn Sn O O O Ca Ca O O O Sn Sn O O O Ca Ca O O O Sn Sn O O O Ca Ca O O O Sn Sn O O O Ca Ca O O O Sn Sn O O O Ca Ca O O O Sn Sn O O O Ca Ca O O O Sn Sn O O O Ca Ca O O O Sn Sn O O O Ca O Tm S Tm O O Tm S Tm O O Tm S Tm O O Tm S Tm O O Tm S Tm O O Tm S Tm O O Tm S Tm O O Tm S Tm O O Tm S Tm O O Tm S Tm O O Tm S Tm O O Tm S Tm O O Tm S Tm O O Tm S Tm O O Tm S Tm O O Tm S Tm O O Tm S Tm O O Tm S Tm O O Tm S Tm O O Tm S Tm O O Tm S Tm O", "substrate_atoms": 120, "positions_from_the_learned_potential_A": [[-5.5, -0.0, 6.97], [-4.43, 1.77, 7.64], [-2.07, 0.04, 7.63], [-1.75, 2.96, 7.64], [-5.5, 3.18, 8.66], [-2.75, 1.59, 8.87], [-3.85, 3.0, 9.94], [-6.18, 4.7, 9.95], [-6.48, 1.83, 9.94], [-5.5, -0.0, 10.89], [-5.5, 3.18, 11.77], [-1.63, 0.17, 12.71], [-2.09, 3.27, 12.71], [-4.54, 1.32, 12.71], [-2.75, 1.59, 13.68], [-5.5, 0.0, 14.06], [-1.12, 1.42, 15.04], [-3.42, 3.08, 15.04], [-3.71, 0.26, 15.04], [-5.5, 3.18, 15.97], [-2.75, 1.59, 16.86], [-7.13, 3.35, 17.79], [-4.84, 1.68, 17.79], [-4.54, 4.5, 17.79], [-2.75, 4.77, 18.77], [-5.5, 3.18, 19.15], [-6.63, 4.6, 20.12], [-6.17, 1.5, 20.12], [-3.71, 3.44, 20.12], [-2.75, 1.61, 21.04], [-5.48, -0.04, 21.92], [-4.39, 1.78, 22.8], [-2.09, 0.1, 22.93], [-1.81, 3.0, 22.95], [-5.5, 3.18, 23.75], [-2.84, 1.57, 24.2], [-3.97, 2.99, 25.19], [-6.11, 4.6, 25.19], [-6.43, 1.95, 25.19], [-2.48, 4.58, 25.82], [-8.25, 4.77, 6.97], [-7.18, -3.0, 7.64], [-4.82, 4.81, 7.63], [-4.5, -1.81, 7.64], [-8.25, -1.59, 8.66], [-5.5, 6.35, 8.87], [-6.6, -1.76, 9.94], [-0.67, 4.7, 9.95], [-0.98, 1.83, 9.94], [-8.25, 4.76, 10.89], [-0.0, 3.18, 11.77], [-4.38, 4.94, 12.71], [-4.84, -1.5, 12.71], [-7.29, -3.44, 12.71], [-5.5, -3.18, 13.68], [-8.26, -4.77, 14.06], [-3.88, 6.18, 15.04], [-6.17, -1.68, 15.04], [-6.47, 5.03, 15.04], [-0.0, 3.18, 15.97], [-5.5, -3.18, 16.86], [-1.63, 3.35, 17.79], [-7.59, -3.08, 17.79], [-7.29, -0.26, 17.79], [-5.5, -0.0, 18.77], [-8.26, -1.59, 19.15], [-1.12, 4.6, 20.12], [-0.67, 1.5, 20.12], [-6.47, -1.32, 20.12], [-5.52, -3.18, 21.04], [-0.05, -0.0, 21.92], [-7.19, -3.06, 22.95], [-4.85, 4.85, 22.8], [-4.54, -1.85, 22.94], [-8.26, -1.59, 23.98], [-5.44, 6.29, 24.21], [-6.69, -2.11, 25.33], [-0.33, 4.8, 25.33], [-1.23, 2.09, 25.33], [-5.8, -0.14, 25.83], [-2.75, 4.77, 6.97], [-1.68, 6.53, 7.64], [-7.57, 0.04, 7.63], [-7.26, 2.96, 7.64], [-2.75, 7.94, 8.66], [-8.25, 1.59, 8.87], [-1.1, 7.77, 9.94], [-3.42, -0.07, 9.95], [-3.73, 6.6, 9.94], [-2.75, 4.76, 10.89], [-2.75, -1.59, 11.77], [-7.13, 0.17, 12.71], [-7.59, 3.27, 12.71], [-1.79, 6.09, 12.71], [-0.0, 6.36, 13.68], [-2.75, 4.77, 14.06], [-6.63, 1.42, 15.04], [-0.67, 7.85, 15.04], [-0.96, 5.03, 15.04], [-2.75, -1.59, 15.97], [-0.0, 6.36, 16.86], [-4.38, -1.42, 17.79], [-2.09, 6.45, 17.79], [-1.79, -0.26, 17.79], [-0.0, -0.0, 18.77], [-2.75, -1.59, 19.15], [-3.88, -0.17, 20.12], [-3.42, 6.26, 20.12], [-0.96, 8.21, 20.12], [-8.24, 1.58, 21.04], [-2.73, 4.81, 21.92], [-1.63, 6.53, 22.94], [-7.51, 0.07, 22.95], [-7.28, 2.91, 22.8], [-2.75, -1.58, 24.04], [-8.23, 1.68, 24.2], [-0.98, 7.96, 25.14], [-3.64, -0.06, 25.14], [-3.63, 6.41, 25.14], [-8.24, -4.43, 25.83], [-1.96, 2.51, 46.79], [-2.35, 0.46, 46.12], [-3.93, 1.83, 44.2], [-1.96, 2.5, 42.29], [-2.35, 0.46, 41.63], [-1.96, 2.51, 39.95], [-2.35, 0.46, 39.35], [-3.92, 1.83, 37.48], [-1.96, 2.51, 35.61], [-2.35, 0.46, 35.01], [-1.96, 2.52, 33.26], [-2.36, 0.48, 32.63], [-3.91, 1.85, 30.71], [-1.98, 2.51, 28.82], [-2.26, 0.44, 28.16], [-0.78, 8.63, 46.79], [-1.17, 6.59, 46.12], [-2.75, -1.58, 44.2], [-0.78, 8.63, 42.29], [-1.17, 6.59, 41.63], [-0.78, 8.63, 39.95], [-1.17, 6.59, 39.35], [-2.74, -1.58, 37.48], [-0.78, 8.63, 35.61], [-1.17, 6.59, 35.01], [-0.78, 8.64, 33.25], [-1.16, 6.59, 32.63], [-2.75, -1.58, 30.74], [-0.75, 8.55, 28.91], [-1.23, 6.52, 28.16], [-6.68, -2.94, 46.79], [-7.07, 4.55, 46.12], [-0.39, 1.15, 44.2], [-6.68, -2.94, 42.29], [-7.07, 4.55, 41.63], [-6.68, -2.94, 39.95], [-7.07, 4.55, 39.35], [-0.39, 1.14, 37.48], [-6.68, -2.94, 35.61], [-7.07, 4.55, 35.01], [-6.69, -2.95, 33.26], [-7.06, 4.54, 32.6], [-0.37, 1.14, 30.7], [-6.67, -2.96, 28.82], [-7.19, 4.56, 27.83], [-7.86, 0.46, 46.79], [-8.25, -1.58, 46.12], [-1.57, 4.55, 44.2], [-7.86, 0.46, 42.29], [-8.25, -1.58, 41.63], [-7.86, 0.46, 39.95], [-8.25, -1.58, 39.35], [-1.57, 4.55, 37.48], [-7.86, 0.46, 35.61], [-8.25, -1.58, 35.01], [-7.85, 0.46, 33.26], [-8.25, -1.58, 32.63], [-1.58, 4.54, 30.7], [-7.84, 0.48, 28.82], [-8.25, -1.58, 28.18], [-5.5, 3.19, 46.79], [-5.89, 1.14, 46.12], [-7.46, 2.51, 44.2], [-5.5, 3.18, 42.29], [-5.89, 1.14, 41.63], [-5.5, 3.19, 39.95], [-5.89, 1.14, 39.35], [-7.46, 2.51, 37.48], [-5.5, 3.19, 35.61], [-5.89, 1.14, 35.01], [-5.5, 3.19, 33.26], [-5.88, 1.16, 32.6], [-7.45, 2.48, 30.71], [-5.5, 3.18, 26.99], [-5.84, 1.03, 27.83], [-3.14, 5.91, 46.79], [-3.53, 3.87, 46.12], [-5.11, 5.23, 44.2], [-3.14, 5.91, 42.29], [-3.53, 3.87, 41.63], [-3.14, 5.91, 39.95], [-3.53, 3.87, 39.35], [-5.1, 5.23, 37.48], [-3.14, 5.91, 35.61], [-3.53, 3.87, 35.01], [-3.13, 5.91, 33.25], [-3.54, 3.87, 32.6], [-5.13, 5.23, 30.71], [-3.23, 5.93, 28.9], [-3.47, 3.96, 27.83], [-4.32, -0.22, 46.79], [-4.71, -2.26, 46.12], [-6.28, -0.9, 44.2], [-4.32, -0.22, 42.29], [-4.71, -2.26, 41.63], [-4.32, -0.22, 39.95], [-4.71, -2.26, 39.35], [-6.28, -0.9, 37.48], [-4.32, -0.22, 35.61], [-4.71, -2.26, 35.01], [-4.32, -0.22, 33.25], [-4.72, -2.27, 32.63], [-6.29, -0.88, 30.7], [-4.26, -0.15, 28.91], [-4.74, -2.17, 28.16]], "relaxed_positions_A": [[-5.5, -0.0, 6.97], [-4.43, 1.77, 7.64], [-2.07, 0.04, 7.63], [-1.75, 2.96, 7.64], [-5.5, 3.18, 8.66], [-2.75, 1.59, 8.87], [-3.85, 3.0, 9.94], [-6.18, 4.7, 9.95], [-6.48, 1.83, 9.94], [-5.5, -0.0, 10.89], [-5.5, 3.18, 11.77], [-1.63, 0.17, 12.71], [-2.09, 3.27, 12.71], [-4.54, 1.32, 12.71], [-2.75, 1.59, 13.68], [-5.5, 0.0, 14.06], [-1.12, 1.42, 15.04], [-3.42, 3.08, 15.04], [-3.71, 0.26, 15.04], [-5.5, 3.18, 15.97], [-2.75, 1.59, 16.86], [-7.13, 3.35, 17.79], [-4.84, 1.68, 17.79], [-4.54, 4.5, 17.79], [-2.75, 4.77, 18.77], [-5.5, 3.18, 19.15], [-6.63, 4.6, 20.12], [-6.17, 1.5, 20.12], [-3.71, 3.44, 20.12], [-2.75, 1.61, 21.06], [-5.46, -0.03, 21.93], [-4.39, 1.79, 22.82], [-2.1, 0.11, 22.92], [-1.82, 3.02, 22.97], [-5.5, 3.18, 23.79], [-2.84, 1.56, 24.22], [-3.99, 2.95, 25.23], [-6.07, 4.61, 25.23], [-6.46, 1.98, 25.23], [-2.48, 4.55, 25.82], [-8.25, 4.77, 6.97], [-7.18, -3.0, 7.64], [-4.82, 4.81, 7.63], [-4.5, -1.81, 7.64], [-8.25, -1.59, 8.66], [-5.5, 6.35, 8.87], [-6.6, -1.76, 9.94], [-0.67, 4.7, 9.95], [-0.98, 1.83, 9.94], [-8.25, 4.76, 10.89], [0.0, 3.18, 11.77], [-4.38, 4.94, 12.71], [-4.84, -1.5, 12.71], [-7.29, -3.44, 12.71], [-5.5, -3.18, 13.68], [-8.26, -4.77, 14.06], [-3.88, 6.18, 15.04], [-6.17, -1.68, 15.04], [-6.47, 5.03, 15.04], [0.0, 3.18, 15.97], [-5.5, -3.18, 16.86], [-1.63, 3.35, 17.79], [-7.59, -3.08, 17.79], [-7.29, -0.26, 17.79], [-5.5, 0.0, 18.77], [-8.26, -1.59, 19.15], [-1.12, 4.6, 20.12], [-0.67, 1.5, 20.12], [-6.47, -1.32, 20.12], [-5.53, -3.18, 21.06], [-0.04, -0.02, 21.93], [-7.21, -3.08, 22.97], [-4.86, 4.84, 22.82], [-4.54, -1.87, 22.92], [-8.25, -1.59, 23.99], [-5.43, 6.29, 24.22], [-6.69, -2.11, 25.33], [-0.33, 4.8, 25.33], [-1.24, 2.09, 25.33], [-5.82, -0.13, 25.83], [-2.75, 4.77, 6.97], [-1.68, 6.53, 7.64], [-7.57, 0.04, 7.63], [-7.26, 2.96, 7.64], [-2.75, 7.94, 8.66], [-8.25, 1.59, 8.87], [-1.1, 7.77, 9.94], [-3.42, -0.07, 9.95], [-3.73, 6.6, 9.94], [-2.75, 4.76, 10.89], [-2.75, -1.59, 11.77], [-7.13, 0.17, 12.71], [-7.59, 3.27, 12.71], [-1.79, 6.09, 12.71], [0.0, 6.36, 13.68], [-2.75, 4.77, 14.06], [-6.63, 1.42, 15.04], [-0.67, 7.85, 15.04], [-0.96, 5.03, 15.04], [-2.75, -1.59, 15.97], [0.0, 6.36, 16.86], [-4.38, -1.42, 17.79], [-2.09, 6.45, 17.79], [-1.79, -0.26, 17.79], [0.0, 0.0, 18.77], [-2.75, -1.59, 19.15], [-3.88, -0.17, 20.12], [-3.42, 6.26, 20.12], [-0.96, 8.21, 20.12], [-8.24, 1.57, 21.06], [-2.75, 4.82, 21.93], [-1.61, 6.53, 22.92], [-7.49, 0.07, 22.97], [-7.26, 2.91, 22.81], [-2.75, -1.59, 24.02], [-8.23, 1.68, 24.22], [-0.98, 7.98, 25.11], [-3.67, -0.07, 25.11], [-3.6, 6.39, 25.11], [-8.21, -4.42, 25.83], [-1.96, 2.5, 46.52], [-2.35, 0.46, 45.85], [-3.93, 1.82, 43.93], [-1.96, 2.5, 42.02], [-2.35, 0.46, 41.36], [-1.96, 2.5, 39.68], [-2.35, 0.46, 39.08], [-3.93, 1.82, 37.21], [-1.96, 2.5, 35.34], [-2.35, 0.46, 34.74], [-1.96, 2.51, 33.06], [-2.36, 0.47, 32.47], [-3.91, 1.84, 30.6], [-1.97, 2.49, 28.77], [-2.27, 0.44, 28.13], [-0.78, 8.63, 46.52], [-1.18, 6.59, 45.85], [-2.75, -1.58, 43.93], [-0.78, 8.63, 42.02], [-1.17, 6.59, 41.36], [-0.78, 8.63, 39.68], [-1.17, 6.59, 39.08], [-2.75, -1.58, 37.21], [-0.78, 8.63, 35.34], [-1.17, 6.59, 34.74], [-0.78, 8.63, 33.06], [-1.16, 6.59, 32.47], [-2.75, -1.58, 30.63], [-0.76, 8.54, 28.85], [-1.24, 6.52, 28.13], [-6.68, -2.94, 46.52], [-7.07, 4.54, 45.85], [-0.39, 1.14, 43.93], [-6.68, -2.95, 42.02], [-7.07, 4.55, 41.36], [-6.68, -2.94, 39.68], [-7.07, 4.55, 39.08], [-0.39, 1.14, 37.21], [-6.68, -2.94, 35.34], [-7.07, 4.55, 34.74], [-6.69, -2.94, 33.06], [-7.07, 4.54, 32.45], [-0.37, 1.13, 30.59], [-6.67, -2.95, 28.77], [-7.19, 4.55, 27.82], [-7.86, 0.46, 46.52], [-8.25, -1.58, 45.85], [-1.57, 4.55, 43.93], [-7.86, 0.46, 42.02], [-8.25, -1.58, 41.36], [-7.86, 0.46, 39.68], [-8.25, -1.58, 39.08], [-1.57, 4.55, 37.21], [-7.86, 0.46, 35.34], [-8.25, -1.58, 34.74], [-7.85, 0.45, 33.06], [-8.25, -1.58, 32.48], [-1.58, 4.53, 30.59], [-7.86, 0.47, 28.77], [-8.25, -1.58, 28.15], [-5.5, 3.18, 46.52], [-5.89, 1.14, 45.85], [-7.47, 2.5, 43.93], [-5.5, 3.18, 42.02], [-5.89, 1.14, 41.36], [-5.5, 3.18, 39.68], [-5.89, 1.14, 39.08], [-7.46, 2.5, 37.21], [-5.5, 3.18, 35.34], [-5.89, 1.14, 34.74], [-5.5, 3.18, 33.07], [-5.89, 1.15, 32.45], [-7.46, 2.48, 30.6], [-5.5, 3.18, 27.01], [-5.84, 1.03, 27.82], [-3.14, 5.91, 46.52], [-3.53, 3.86, 45.85], [-5.11, 5.23, 43.93], [-3.14, 5.91, 42.02], [-3.53, 3.86, 41.36], [-3.14, 5.91, 39.68], [-3.53, 3.86, 39.08], [-5.11, 5.23, 37.21], [-3.14, 5.91, 35.34], [-3.53, 3.86, 34.74], [-3.14, 5.91, 33.06], [-3.54, 3.87, 32.45], [-5.13, 5.24, 30.6], [-3.23, 5.94, 28.84], [-3.47, 3.96, 27.82], [-4.32, -0.22, 46.52], [-4.71, -2.26, 45.85], [-6.29, -0.9, 43.93], [-4.32, -0.22, 42.02], [-4.71, -2.26, 41.36], [-4.32, -0.22, 39.68], [-4.71, -2.26, 39.08], [-6.28, -0.9, 37.21], [-4.32, -0.22, 35.34], [-4.71, -2.26, 34.74], [-4.32, -0.22, 33.06], [-4.72, -2.28, 32.47], [-6.29, -0.88, 30.59], [-4.25, -0.16, 28.84], [-4.74, -2.18, 28.13]], "largest_force_eV_per_A": 0.064}, "notes_on_the_results": {"warnings": ["The slab of Tm₂O₂S carries a field, by which its levels are put 0.16 eV higher at the interface than in its middle. The values are less sure for that.", "In the slab of Tm₂O₂S, the elements' potentials have shifted from the bulk's by amounts that differ by 0.30 eV, and their mean places its edges.", "The joined cell has rearranged, moving an atom of Tm in Tm₂O₂S by 1.7 Å, and another search could end elsewhere."]}, "run_times": ["structure search with the learned potential PET-MAD and D3 (225 atoms): 621 s on 16 vCPUs (AMD EPYC).", "r²SCAN+rVV10 potentials and edges of a bulk crystal in our DFT code, 2 runs (5 to 10 atoms): 6 to 8 s each on 16 vCPUs (AMD EPYC, Intel Xeon).", "HSE06 band edges of a bulk crystal in our DFT code (10 atoms): 25 s on 16 vCPUs (Intel Xeon).", "HSE06 band edges of a bulk crystal in our DFT code (5 atoms): 21 s on 16 vCPUs (AMD EPYC).", "r²SCAN+rVV10 relaxation of a slab in our DFT code, 3 runs (105 to 225 atoms): 173 to 1,097 s each on 16 vCPUs (Intel Xeon).", "r²SCAN+rVV10 single point of a slab in our DFT code (225 atoms): 367 s on 60 vCPUs (Intel Xeon).", "r²SCAN+rVV10 single point of a slab in our DFT code, 2 runs (105 to 120 atoms): 74 to 203 s each on 16 vCPUs (AMD EPYC, Intel Xeon)."]}